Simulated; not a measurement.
{"series": "A film of a monoclinic (P2₁/c) fluorite-type crystal (001), 8 cation planes thick, at the polar bulk's lattice, between W(110) electrodes", "what_changes": "the film", "about": "These values are gathered from the members' own records, and the series may have further members that aren't given here. A pair of members is compared in the methods that have both. The methods disagree on it if two put it in opposite orders, each by more than any stated margin, and it's otherwise too close to tell if one is within that margin. Signs are counted likewise. A percentage is null where the mean size is within the margin. Agreement between methods doesn't show that they're right.", "quantities": [{"quantity": "the mean of the two faces' electron barriers, with HSE06's band edges, in eV", "methods_and_checks": ["Each is a shorted, periodic stack at 0 K, relaxed in r²SCAN+rVV10 in VASP from one domain, with interfaces that the learned potential PET-MAD proposed. The other methods are single points on that structure. The electrodes are strained onto the film, by amounts and in cells that can differ between members. An alloy is one ordered arrangement. A stack with an electrode of pure Fe, Co or Ni has collinear spin, and any other has no spin, even if it's magnetic. A barrier is the distance from the Fermi level to the film's band edge, extrapolated to its outermost cations along the straight line of the electrostatic potential at its middle's atoms, whose slope is the field. In a polar (001) fluorite that line is fitted with a tail from each face, which falls to 31% a plane, so its field is the one that the middle would have without the faces' distortions. The values with HSE06's edges are r²SCAN+rVV10's, moved by HSE06's shift of the edge in the film's bulk, so for one bulk their changes are r²SCAN+rVV10's own. These ideal interfaces miss our marks against measured ones, which are rough, oxidised and full of defects. Our 52 barriers with HSE06's edges are a mean of 0.6 eV (28%) off, counting three that we couldn't calculate as wholly wrong, and their changes between electrodes 0.47 eV (94%), with 71% of signs right. In GaN the Fermi level always came out too near the valence band, by up to 1.2 eV. In our own tests, HSE06 in the whole stack differed from its edges alone by a mean of 0.15 eV, and by up to 0.7 (25%). An electrode twice as thick moved two stacks' barriers by up to 0.07 eV (3%), and Quantum ESPRESSO matched VASP's PBEsol barriers to a mean of 0.01 eV (under 1%). Faces of nearly the same energy can have very different barriers, and the search can miss a lower one. Between HfO₂, Hf₀.₅Zr₀.₅O₂ and ZrO₂ on one electrode, beyond the usual shift between those films, 30% of the barriers differed by over 0.25 eV (14% of their mean), and the worst by 2.5 eV, which can reverse the change on switching. So such a difference may come from the face that was found, and not from the film or electrode."], "members": [{"member": "HfO₂", "note": "Its cell has 79 Å², with an electrode strained by up to 2%. The film is reconstructed at a face, which can move a barrier by several tenths of an eV. It has doubts on the k-mesh.", "HSE06's edges on r²SCAN+rVV10's line-up": 1.75}, {"member": "Hf₀.₅Zr₀.₅O₂", "note": "Its cell has 79 Å², with an electrode strained by up to 2%. The film is reconstructed at a face, which can move a barrier by several tenths of an eV. It has doubts on the k-mesh.", "HSE06's edges on r²SCAN+rVV10's line-up": 1.47}, {"member": "ZrO₂", "note": "Its cell has 80 Å², with an electrode strained by up to 3%. The film is reconstructed at a face, which can move a barrier by several tenths of an eV.", "HSE06's edges on r²SCAN+rVV10's line-up": 1.28}]}, {"quantity": "the mean of the two faces' electron barriers, in eV", "methods_and_checks": ["Each is a shorted, periodic stack at 0 K, relaxed in r²SCAN+rVV10 in VASP from one domain, with interfaces that the learned potential PET-MAD proposed. The other methods are single points on that structure. The electrodes are strained onto the film, by amounts and in cells that can differ between members. An alloy is one ordered arrangement. A stack with an electrode of pure Fe, Co or Ni has collinear spin, and any other has no spin, even if it's magnetic. A barrier is the distance from the Fermi level to the film's band edge, extrapolated to its outermost cations along the straight line of the electrostatic potential at its middle's atoms, whose slope is the field. In a polar (001) fluorite that line is fitted with a tail from each face, which falls to 31% a plane, so its field is the one that the middle would have without the faces' distortions. These ideal interfaces miss our marks against measured ones, which are rough, oxidised and full of defects. Our 52 barriers with HSE06's edges are a mean of 0.6 eV (28%) off, counting three that we couldn't calculate as wholly wrong, and their changes between electrodes 0.47 eV (94%), with 71% of signs right. In GaN the Fermi level always came out too near the valence band, by up to 1.2 eV. In our own tests, HSE06 in the whole stack differed from its edges alone by a mean of 0.15 eV, and by up to 0.7 (25%). An electrode twice as thick moved two stacks' barriers by up to 0.07 eV (3%), and Quantum ESPRESSO matched VASP's PBEsol barriers to a mean of 0.01 eV (under 1%). Faces of nearly the same energy can have very different barriers, and the search can miss a lower one. Between HfO₂, Hf₀.₅Zr₀.₅O₂ and ZrO₂ on one electrode, beyond the usual shift between those films, 30% of the barriers differed by over 0.25 eV (14% of their mean), and the worst by 2.5 eV, which can reverse the change on switching. So such a difference may come from the face that was found, and not from the film or electrode."], "members": [{"member": "HfO₂", "note": "Its cell has 79 Å², with an electrode strained by up to 2%. The film is reconstructed at a face, which can move a barrier by several tenths of an eV. It has doubts on the k-mesh.", "r²SCAN+rVV10": 1.35, "PBEsol": 1.04, "LDA": 1.0, "RPBE": 1.2, "TASK": 1.78}, {"member": "Hf₀.₅Zr₀.₅O₂", "note": "Its cell has 79 Å², with an electrode strained by up to 2%. The film is reconstructed at a face, which can move a barrier by several tenths of an eV. It has doubts on the k-mesh.", "r²SCAN+rVV10": 1.08, "PBEsol": 0.83, "LDA": 0.77, "RPBE": 0.93, "TASK": 1.45}, {"member": "ZrO₂", "note": "Its cell has 80 Å², with an electrode strained by up to 3%. The film is reconstructed at a face, which can move a barrier by several tenths of an eV.", "r²SCAN+rVV10": 0.89, "PBEsol": 0.67, "LDA": 0.62, "RPBE": 0.75, "TASK": 1.22}], "agreement": {"margin": 0.05, "all methods": {"on_each_member's_sign": {"agree": 3, "disagree": 0}, "on_each_pair's_order": {"agree": 3, "disagree": 0}}, "PBEsol against r²SCAN+rVV10": {"on_each_member's_sign": {"agree": 3, "disagree": 0}, "on_each_pair's_order": {"agree": 3, "disagree": 0}, "mean_difference": -0.26, "mean_absolute_difference_as_percent_of_the_mean_size": 23.5, "mean_absolute_difference_in_changes_between_members_as_percent_of_their_mean_size": 19.6}, "LDA against r²SCAN+rVV10": {"on_each_member's_sign": {"agree": 3, "disagree": 0}, "on_each_pair's_order": {"agree": 3, "disagree": 0}, "mean_difference": -0.31, "mean_absolute_difference_as_percent_of_the_mean_size": 28.0, "mean_absolute_difference_in_changes_between_members_as_percent_of_their_mean_size": 17.4}, "RPBE against r²SCAN+rVV10": {"on_each_member's_sign": {"agree": 3, "disagree": 0}, "on_each_pair's_order": {"agree": 3, "disagree": 0}, "mean_difference": -0.147, "mean_absolute_difference_as_percent_of_the_mean_size": 13.3, "mean_absolute_difference_in_changes_between_members_as_percent_of_their_mean_size": 2.2}, "TASK against r²SCAN+rVV10": {"on_each_member's_sign": {"agree": 3, "disagree": 0}, "on_each_pair's_order": {"agree": 3, "disagree": 0}, "mean_difference": 0.377, "mean_absolute_difference_as_percent_of_the_mean_size": 34.0, "mean_absolute_difference_in_changes_between_members_as_percent_of_their_mean_size": 21.7}}}, {"quantity": "the energy over the polar capacitor's, in meV per formula unit", "methods_and_checks": ["Each is a shorted, periodic stack at 0 K, relaxed in r²SCAN+rVV10 in VASP from one domain, with interfaces that the learned potential PET-MAD proposed. The other methods are single points on that structure. The electrodes are strained onto the film, by amounts and in cells that can differ between members. An alloy is one ordered arrangement. A stack with an electrode of pure Fe, Co or Ni has collinear spin, and any other has no spin, even if it's magnetic. These energies have no measured values to be checked against. Faces of nearly the same energy can have very different barriers, and the search can miss a lower one. Between HfO₂, Hf₀.₅Zr₀.₅O₂ and ZrO₂ on one electrode, beyond the usual shift between those films, 30% of the barriers differed by over 0.25 eV (14% of their mean), and the worst by 2.5 eV, which can reverse the change on switching. So such a difference may come from the face that was found, and not from the film or electrode."], "members": [{"member": "HfO₂", "note": "Its cell has 79 Å², with an electrode strained by up to 2%. The film is reconstructed at a face, which can move a barrier by several tenths of an eV. It has doubts on the k-mesh.", "r²SCAN+rVV10": 0.72, "PBEsol": -11.67, "LDA": -0.09, "RPBE": -56.26}, {"member": "Hf₀.₅Zr₀.₅O₂", "note": "Its cell has 79 Å², with an electrode strained by up to 2%. The film is reconstructed at a face, which can move a barrier by several tenths of an eV. It has doubts on the k-mesh.", "r²SCAN+rVV10": 3.68, "PBEsol": -9.81, "LDA": 1.77, "RPBE": -53.54}, {"member": "ZrO₂", "note": "Its cell has 80 Å², with an electrode strained by up to 3%. The film is reconstructed at a face, which can move a barrier by several tenths of an eV.", "r²SCAN+rVV10": -6.73, "PBEsol": -19.19, "LDA": -9.18, "RPBE": -48.33}], "agreement": {"margin": 3.0, "all methods": {"on_each_member's_sign": {"agree": 1, "disagree": 1, "too_close_to_tell": 1}, "on_each_pair's_order": {"agree": 0, "disagree": 2, "too_close_to_tell": 1}}, "PBEsol against r²SCAN+rVV10": {"on_each_member's_sign": {"agree": 1, "disagree": 1, "too_close_to_tell": 1}, "on_each_pair's_order": {"agree": 2, "disagree": 0, "too_close_to_tell": 1}, "mean_difference": -12.8, "mean_absolute_difference_as_percent_of_the_mean_size": 344.5, "mean_absolute_difference_in_changes_between_members_as_percent_of_their_mean_size": 10.6}, "LDA against r²SCAN+rVV10": {"on_each_member's_sign": {"agree": 1, "disagree": 0, "too_close_to_tell": 2}, "on_each_pair's_order": {"agree": 2, "disagree": 0, "too_close_to_tell": 1}, "mean_difference": -1.72, "mean_absolute_difference_as_percent_of_the_mean_size": 46.5, "mean_absolute_difference_in_changes_between_members_as_percent_of_their_mean_size": 15.8}, "RPBE against r²SCAN+rVV10": {"on_each_member's_sign": {"agree": 1, "disagree": 1, "too_close_to_tell": 1}, "on_each_pair's_order": {"agree": 0, "disagree": 2, "too_close_to_tell": 1}, "mean_difference": -51.9, "mean_absolute_difference_as_percent_of_the_mean_size": 1399.8, "mean_absolute_difference_in_changes_between_members_as_percent_of_their_mean_size": 150.0}}}]}